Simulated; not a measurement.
{"property": "local vibrational modes of a defect", "host": "wurtzite GaN", "formula": "GaN", "defect": "Be on a site of Ga paired with F on a site of N", "symbol": "Be_Ga–F_N", "charge": "+1", "space_group_of_the_host": "P6_3mc", "series": ["Local modes of Be on a site of Ga paired with another defect, in wurtzite GaN", "Local modes of Be_Ga–F_N in wurtzite GaN, by charge", "Local modes of Be_Ga–F_N(+1) across hosts"], "method": "Every value is calculated by DFT, and not measured, in the plane-wave PAW program VASP 6.6.1, and is in the meta-GGA r²SCAN unless it's under another method's name. The cell has 72 sites, on the lattice of r²SCAN in our DFT code, with one mean-value k-point, a cutoff of 500 eV and the PAW files Be, F_GW_new, Ga_d_GW and N_GW_new. Its charge has a uniform background, and its forces no correction for that. Each run began with a rough one in PBEsol, from neutral atoms, whose mismatch in charge can set off a BRMIX warning there. The form and spin that it starts from were the lowest at this charge in HSE06, in a search of many sites, shapes and spins in our DFT code, on an earlier build, in which this charge is stable for some Fermi levels. That leaves out states whose carrier spreads into the host's bands. Such a search misses a lower form in about 4% of cases. r²SCAN relaxed that start, and moved each light atom (Be#1 and F#2) by ±0.02 Å along three axes. The other force constants began as the perfect supercell's in r²SCAN, with guessed springs for new bonds. Those that a local mode needs were then calculated, by further moves along it, until at least 95% of it lay along calculated moves. That analysis is by our own code. To compare methods, the screened hybrid HSE06 and the GGAs PBEsol and RPBE were each set to relax the defect in that cell, and to move it there along the highest of those modes, up to three (only the highest of a degenerate set), allowing for a small change in their shape. All keep that one lattice. Each method's own would change its values. There is no dispersion term, spin–orbit coupling, temperature or zero-point expansion of the lattice.", "lab_check": "For modes of heavier atoms, r²SCAN passed a check against 45 measured lines in semiconductors, with none in an oxide. It found no mode for one. Its harmonic values of the rest were 2.0% off on average and 9% at worst, and its changes between defects in one host were 8% off, with the right sign in 269 of the 270 that were over 3%. HSE06 was about 2% off, and PBEsol and RPBE 3 to 4% too low. Over both H and heavier atoms, 45 isotope shifts were 4.6% off. Most of the measured lines were read in abstracts, reviews and tables, and no mode in a gap of the host's bands was among them.", "known_error": "In 95 defects in oxides, nitrides and other crystals with wide gaps, a cell of about twice this size changed local modes by 0.5% on average and 2.6% at most, but for one that relaxed otherwise. A 2×2×2 k-mesh changed those of about 120 defects by 0.2% on average and 3% at most. Harder PAW files at 950 eV changed 115 defects' modes by 0.5% on average and 7% at most. Moving every atom changed three defects' by at most 0.2%. A mode near a band's edge can count as local in one cell and not in another, and one can be missed if it's weakly localised, above all in a gap, or if it lies mostly on a displaced neighbour. Under 1,000 cm⁻¹ HSE06's values, which come from its forces, are now and then rough. ", "definitions": "A local mode here lies outside the perfect crystal's phonon bands (over 1% above their top, or in a gap and 2.5% clear of them), and has at least 30% of its kinetic energy on the light atoms and their neighbours. The defect's other atoms may have modes of their own, which are given apart, and only where they were calculated and lie over 2% above the bands. The point group is that of the atoms within about 3 Å of the defect, to 0.05 Å. Modes that it makes degenerate are given as one, at their mean, since the cell's shape and its k-points can split them, and can lower the point group too. Wavenumbers are harmonic unless they're called anharmonic, and are for each element's commonest isotope. Whether a mode shows in infrared absorption or Raman scattering isn't calculated. A light atom's force constants and own wavenumbers are with every other atom held, along its three principal axes, and aren't lines of a spectrum. Its quartiles are those of the wavenumbers among which its kinetic energy along that axis is shared once all atoms move. Inside the host's bands these are rough, since they rest mostly on the perfect crystal's force constants, and are no sharp lines. A small v is a vacancy.", "structure_in_r²SCAN": {"shape": "One Be lies 0.44 Å from a 4-fold site of Ga, with 3 N at 1.70 to 1.71 Å. One F lies on a 4-fold site of N, with 3 Ga at 2.10 to 2.14 Å and 1 Be at 2.57 Å. Those two atoms are 2.57 Å apart.", "point_group": "Cs", "atoms_Å": {"Be#1": "0.000 0.000 0.000", "F#2": "-0.004 2.426 -0.845", "N#3": "1.468 -0.467 -0.726", "N#4": "-1.469 -0.462 -0.726", "N#5": "0.001 0.376 1.670", "Ga#6": "-1.770 3.273 -0.086", "Ga#7": "1.763 3.279 -0.086", "Ga#8": "-0.003 2.256 -2.977"}, "largest_force_left_eV/Å": 0.009}, "electrons_in_r²SCAN": {"net_spin_μB": 0, "least_gap_within_one_spin_at_the_k_point_eV": 3.44, "energies_of_other_net_spins_above_it_unrelaxed_eV": {"2 μB": 3.42}}, "top_of_the_host's_phonon_bands_in_r²SCAN": "742 cm⁻¹, from the force constants of a perfect cell of 156 sites. Those lack the long-range field of the longest longitudinal optical waves, which may lie higher, or in a gap. Without that field a gap among the optical bands can also close, and a mode in it then isn't listed.", "local_modes": [{"r²SCAN_wavenumber_cm⁻¹": 795, "degeneracy": 1, "lies": "7% above the host's phonon bands", "shares_of_its_kinetic_energy": {"Be#1": 0.53, "N#4": 0.14, "N#3": 0.13, "N#5": 0.03}, "moves_for_a_longest_of_1": {"Be#1": "1.00 0.02 0.04", "N#3": "-0.38 -0.01 0.10", "N#4": "-0.39 0.00 -0.13", "N#5": "-0.19 -0.01 -0.02"}, "changes_of_bonds_with_those_moves": {"Be#1–N#4": 1.28, "Be#1–N#3": -1.21}, "direction_of_Be#1's_move": "88° from the c axis", "by_method_cm⁻¹": {"r²SCAN": 795, "HSE06": 801, "PBEsol": 787, "RPBE": 814}, "methods'_range_as_%_of_their_mean": 3.4}, {"r²SCAN_wavenumber_cm⁻¹": 781, "degeneracy": 1, "lies": "5% above the host's phonon bands, but so near them that the longest longitudinal optical waves, which the cell lacks, may reach it", "shares_of_its_kinetic_energy": {"Be#1": 0.47, "N#5": 0.13, "N#3": 0.09, "N#4": 0.07}, "moves_for_a_longest_of_1": {"Be#1": "0.05 -0.35 -0.93", "N#3": "-0.13 0.08 0.31", "N#4": "0.10 0.07 0.30", "N#5": "-0.01 0.20 0.37"}, "changes_of_bonds_with_those_moves": {"Be#1–N#4": -0.68, "Be#1–N#3": -0.8, "Be#1–N#5": 1.4}, "direction_of_Be#1's_move": "21° from the c axis", "by_method_cm⁻¹": {"r²SCAN": 781, "HSE06": 786, "PBEsol": 773, "RPBE": 799}, "methods'_range_as_%_of_their_mean": 3.3}, {"r²SCAN_wavenumber_cm⁻¹": 466, "degeneracy": 1, "lies": "in the gap between the host's phonon bands, from 342 to 538 cm⁻¹", "shares_of_its_kinetic_energy": {"N#4": 0.28, "Be#1": 0.24, "N#3": 0.23, "N#5": 0.04}, "moves_for_a_longest_of_1": {"Be#1": "-0.97 -0.23 0.06", "N#3": "-0.71 0.28 0.15", "N#4": "-0.76 -0.41 -0.14", "N#5": "-0.30 -0.06 0.01"}, "changes_of_bonds_with_those_moves": {"Be#1–F#2": 0.22}, "direction_of_Be#1's_move": "86° from the c axis", "by_method_cm⁻¹": {"r²SCAN": 466, "HSE06": 467, "PBEsol": 450, "RPBE": 456}, "methods'_range_as_%_of_their_mean": 3.7}, {"r²SCAN_wavenumber_cm⁻¹": 464, "degeneracy": 1, "lies": "in the gap between the host's phonon bands, from 342 to 538 cm⁻¹", "shares_of_its_kinetic_energy": {"Be#1": 0.6, "N#3": 0.12, "N#4": 0.06, "N#5": 0.05}, "moves_for_a_longest_of_1": {"Be#1": "0.09 -0.97 0.24", "F#2": "0.00 -0.07 0.02", "N#3": "0.15 -0.33 0.01", "N#4": "-0.01 -0.26 0.03", "N#5": "0.03 -0.23 0.04"}, "changes_of_bonds_with_those_moves": {"Be#1–F#2": 0.92}, "direction_of_Be#1's_move": "76° from the c axis"}, {"r²SCAN_wavenumber_cm⁻¹": 457, "degeneracy": 1, "lies": "in the gap between the host's phonon bands, from 342 to 538 cm⁻¹", "shares_of_its_kinetic_energy": {"N#5": 0.32, "Be#1": 0.26, "N#4": 0.1, "N#3": 0.1}, "moves_for_a_longest_of_1": {"Be#1": "0.01 0.05 1.00", "N#3": "-0.22 0.21 0.39", "N#4": "0.22 0.22 0.39", "N#5": "0.00 -0.02 0.90"}, "changes_of_bonds_with_those_moves": {"Be#1–N#5": -0.11, "Be#1–F#2": 0.26}, "direction_of_Be#1's_move": "3° from the c axis", "isotopes_in_r²SCAN": [{"change": "¹⁵N in place of ¹⁴N at N#5", "wavenumber_cm⁻¹": 452, "shift_cm⁻¹": -5.3}]}], "light_atoms_in_r²SCAN": [{"atom": "Be#1", "neighbours_Å": {"N#4": 1.702, "N#3": 1.703, "N#5": 1.712}, "principal_axes": [{"axis": "-1.00 -0.01 -0.02", "force_constant_eV/Å²": 15.3, "own_wavenumber_cm⁻¹": 679, "quartiles_cm⁻¹": [470, 790, 790]}, {"axis": "-0.02 0.35 0.93", "force_constant_eV/Å²": 14.4, "own_wavenumber_cm⁻¹": 659, "quartiles_cm⁻¹": [460, 690, 780]}, {"axis": "0.00 -0.93 0.35", "force_constant_eV/Å²": 8.51, "own_wavenumber_cm⁻¹": 507, "quartiles_cm⁻¹": [460, 460, 570]}]}, {"atom": "F#2", "neighbours_Å": {"Ga#6": 2.101, "Ga#7": 2.103, "Ga#8": 2.139, "Be#1": 2.568}, "principal_axes": [{"axis": "-1.00 0.02 0.04", "force_constant_eV/Å²": 5.35, "own_wavenumber_cm⁻¹": 277, "quartiles_cm⁻¹": [260, 270, 280]}, {"axis": "0.04 0.39 0.92", "force_constant_eV/Å²": 4.87, "own_wavenumber_cm⁻¹": 264, "quartiles_cm⁻¹": [250, 250, 260]}, {"axis": "0.00 -0.92 0.39", "force_constant_eV/Å²": 3.43, "own_wavenumber_cm⁻¹": 222, "quartiles_cm⁻¹": [180, 220, 230]}]}], "bonds_by_method_Å": {"mean from Be#1 to N#4, N#3 and N#5": {"r²SCAN": 1.706, "HSE06": 1.71, "PBEsol": 1.711, "RPBE": 1.698}, "mean from F#2 to Ga#6, Ga#7 and Ga#8": {"r²SCAN": 2.114, "HSE06": 2.122, "PBEsol": 2.127, "RPBE": 2.14}}, "host_crystal": {"primitive_cell_Å": ["3.1839 0.0000 0.0000", "-1.5920 2.7574 0.0000", "0.0000 0.0000 5.1846"], "supercell_matrices": {"72 sites": [[-2, 1, 1], [2, -1, 1], [3, 3, 1]]}}, "run_times": ["r²SCAN relaxation, force constants and local modes, in VASP, in the small cell (72 atoms): 4,734 s on 16 vCPUs (AMD EPYC).", "HSE06 relaxation and displacements, in VASP, in the small cell (72 atoms): 3,068 s on 32 vCPUs (AMD EPYC).", "PBEsol relaxation and displacements, in VASP, in the small cell (72 atoms): 377 s on 16 vCPUs (AMD EPYC).", "RPBE relaxation and displacements, in VASP, in the small cell (72 atoms): 547 s on 16 vCPUs (Intel Xeon).", "r²SCAN single point at another spin, in VASP, in the small cell (72 atoms): 132 s on 16 vCPUs (Intel Xeon)."]}